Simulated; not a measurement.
{"material": "Fm-3m ThN(100) on Pnnm FeAs₂(101)", "family": "metals on semiconductors and insulators", "design": {"substrate": "FeAs2", "film": "ThN", "fit": 1}, "method": "One abrupt interface between two stoichiometric slabs in vacuum, at 0 K, with the film strained to the substrate. Indices are on the axes of each space group's standard setting. Each crystal was relaxed beforehand in r²SCAN+rVV10 in VASP. The learned potential PET-MAD ranked its faces and endings, and with D3 chose the arrangement, and but for magnetic metals and some other magnets set the film's thinning and inner displacements and each slab's far face, which DFT holds as they are. r²SCAN+rVV10 in our DFT code (PAW, 480 eV, dipole correction) relaxed up to 6 Å on each side of the interface, and the same atoms of each slab alone, for up to three pairs of endings. The values are those of the pair with the highest work of separation less the cost of its two cuts, which is the potential's less what the bare slabs gain in DFT. Band edges are those of the unstrained bulk crystals in HSE06, plus any spin–orbit shift from r²SCAN in VASP, lined up by the atoms' potentials in each slab's middle, and followed to the interface along any field there.", "check_against_measurements": {"summary": "The barriers were compared with published measurements on 249 pairs, whatever face was measured and with a pair's two barriers related by its measured gap, and were 0.45 eV off for electrons and 0.53 for holes (root mean square), with the largest misses on wide gaps. Their differences between two substrates under one metal beat predicting none, though for electrons only narrowly without the gaps of over 5 eV, but those between two metals on one substrate didn't: they were 0.44 eV off against 0.38, though 70% of those measured at 0.2 eV or more had the right sign. The works were compared with those of 62 pairs, mostly from liquid drops on ceramics or glass and then raised by 28% (the median by which the solid metals' calculated surface energies exceed their liquids' measured surface tensions), and were 0.76 J/m² too high on average, most of all on nitrides, SiC and diamond, and their differences were worse than predicting none (1.04 against 0.54 J/m²). The dipole is unchecked. Where two metals' barriers were calculated to differ by 0.65 eV or more, the measured difference was typically a third of that, so a ranking of metals is the calculation's, and may not hold in real contacts. The 25 electron barriers that were calculated at 0.6 eV or less, with 1.5 eV or more for holes, were 0.5 eV too low on average. About a fifth of the library was added after this comparison: most of its magnets, ordered alloys and semimetals, every crystal of over 24 atoms, and those with Pr, Nd or a noble gas. Eleven electron barriers with those metals, seven of them Cr's, were then 0.77 eV off, or 0.43 without Cr on BN, which was 2.2 eV too low. Three more were stopped unfinished.", "properties": {"electron barrier": {"bar": "missed, with an error in a change of substrate of 0.63 eV, against a bar of 0.40 and 1.31 for predicting no change", "least_change_taken_as_resolved": "0.65 eV"}, "hole barrier": {"bar": "missed, with an error in a change of substrate of 0.80 eV, against a bar of 0.40 and 1.71 for predicting no change", "least_change_taken_as_resolved": "0.8 eV"}}, "failed": {"a barrier's change between two metals on one substrate": "an error of 0.44 eV, against a bar of 0.40 and 0.38 for predicting no change", "work of separation": "an error in a change of 1.04 J/m², against a bar of 0.45 and 0.54 for predicting no change"}}, "known_limit": "Against measurements of liquid metals on crystals with a gap, this method's works of separation did worse than predicting no change. They are those of ideal, clean faces, and can be many times the measured ones, above all on diamond, SiC and nitrides.", "warnings": ["FeAs₂ is taken to have no magnetic order, and so has no spin here, whether or not r²SCAN would give it a moment.", "Nothing tests how far the two crystals would react in time, or whether this interface could be grown. Other faces, endings or oxygen contents can give very different values."], "caution": "Some of these results are doubtful; see the notes after them.", "substrate": {"formula": "FeAs2", "space_group": "Pnnm", "lattice_lengths_A": [5.241, 5.952, 2.864], "face": "(101)", "cells_in_the_ending": 1, "outer_planes_before_relaxing": "As₂, Fe₂ at 0.4 Å, As₂ at 0.9 Å, As₂ at 2.5 Å", "on_the_relaxed_bare_face": "each element's outermost atom lies at a depth of 0.0 Å for As and 0.5 Å for Fe", "hse06_gap_eV": 1.32, "r2scan_rvv10_gap_without_spin_orbit_coupling_eV": 0.52, "spin_orbit_coupling_included": true, "bare_ionisation_energy_eV": 5.39, "bare_electron_affinity_eV": 4.07}, "film": {"formula": "ThN", "space_group": "Fm-3m", "lattice_lengths_A": [5.16, 5.16, 5.16], "face": "(100)", "cells_in_the_ending": 1, "outer_planes_before_relaxing": "ThN, ThN at 2.6 Å", "on_the_relaxed_bare_face": "each element's outermost atom lies at a depth of 0.0 Å for N and 0.1 Å for Th", "note": "The lattice lengths are the unstrained crystal's, and the bare levels the strained film's.", "bare_work_function_eV": 2.4}, "fit": "5 cells of ThN(100) on 2 of FeAs₂(101), with [031] along [1-1-1], in 71.1 Å² and 158 atoms; the film is strained by +3.5% and +3.2% in the plane and −2.0% along its normal", "values": {"electron_barrier_eV": 0.85, "hole_barrier_eV": 0.47, "work_of_separation_J_per_m2": 2.63, "shortest_distance_across_A": 2.87, "interface_dipole_eV": -2.52}, "standard_errors": {}, "definitions": {"electron_barrier_eV": "The substrate's conduction edge less the Fermi level.", "hole_barrier_eV": "The Fermi level less the substrate's valence edge.", "work_of_separation_J_per_m2": "The energy to part the interface into two relaxed slabs, with the film still strained.", "shortest_distance_across_A": "The shortest distance between an atom of the substrate and one of the film.", "interface_dipole_eV": "How far joining raises the film's levels against the substrate's, from where a common vacuum level puts them."}, "search": ["the learned potential PET-MAD, with D3's dispersion, relaxed 32 placings, and has a work of separation of 2.52 J/m² for this one", "FeAs₂ ends, before relaxing and in one cell of its face, in As₂, Fe₂ at 0.4 Å, As₂ at 0.9 Å, As₂ at 2.5 Å", "ThN ends, before relaxing and in one cell of its face, in ThN, ThN at 2.6 Å"], "other_endings": [], "bonding": "shortest distance across 2.87 Å (Th–Fe, the film's atom first); contacts within 1.17 times their covalent radii and 0.7 Å of both atoms' shortest: Th–Fe 8.4 per nm² at 2.87–3.73 Å, Th–As 18.3 per nm² at 2.91–3.56 Å", "structure": {"cell_A": [[5.952, 5.972, 0.0], [-5.952, 5.972, 0.0], [0.0, 0.0, 48.0]], "symbols": "As As Fe Fe As As As As Fe Fe As As As As Fe Fe As As As As Fe Fe As As As As Fe Fe As As As As Fe Fe As As As As Fe Fe As As As As Fe Fe As As As As Fe Fe As As As As Fe Fe As As As As Fe Fe As As As As Fe Fe As As As As Fe Fe As As As As Fe Fe As As As As Fe Fe As As As As Fe Fe As As As As Fe Fe As As As As Fe Fe As As Th N Th N Th N Th N Th N Th N Th N Th N Th N Th N Th N Th N Th N Th N Th N Th N Th N Th N Th N Th N Th N Th N Th N Th N Th N", "substrate_atoms": 108, "positions_from_the_learned_potential_A": [[2.11, 4.21, 7.41], [0.87, 1.22, 7.41], [0.06, 5.09, 7.84], [-3.03, 8.07, 7.84], [3.81, 5.94, 7.98], [-0.83, 8.93, 7.98], [2.16, 2.83, 9.85], [0.82, 5.81, 9.85], [-0.01, 3.64, 10.29], [-2.96, 6.62, 10.28], [3.81, 4.5, 10.69], [-0.83, 7.48, 10.69], [-3.79, 7.42, 12.33], [0.82, 4.43, 12.33], [-0.0, 2.27, 12.77], [2.98, 5.25, 12.77], [-2.16, 9.06, 13.22], [-0.82, 6.07, 13.22], [-3.79, 6.04, 14.84], [0.82, 3.06, 14.84], [-0.0, 0.89, 15.29], [2.98, 3.88, 15.29], [-2.16, 7.69, 15.74], [-0.82, 10.67, 15.74], [2.16, 4.67, 17.35], [0.82, 1.68, 17.35], [-0.0, 5.49, 17.8], [-2.98, 8.48, 17.8], [-2.16, 6.31, 18.25], [-0.82, 9.3, 18.25], [2.16, 3.3, 19.86], [-5.13, 6.28, 19.86], [0.0, 4.12, 20.31], [-2.98, 7.11, 20.31], [3.79, 4.94, 20.76], [-0.82, 7.93, 20.76], [-3.79, 7.9, 22.38], [0.82, 4.91, 22.38], [-0.0, 2.75, 22.83], [2.98, 5.73, 22.83], [-2.16, 9.54, 23.27], [-0.82, 6.55, 23.27], [-3.8, 6.52, 24.89], [0.83, 3.52, 24.88], [0.01, 1.39, 25.36], [2.97, 4.38, 25.33], [-2.14, 8.18, 25.73], [5.13, 5.2, 25.82], [2.09, 5.02, 27.53], [0.83, 2.09, 27.61], [-0.04, 11.89, 27.9], [-2.94, 8.9, 27.75], [-2.11, 6.76, 28.12], [-0.81, 9.69, 28.21], [-3.84, 4.21, 7.41], [0.87, 7.19, 7.41], [0.06, 11.06, 7.84], [2.92, 8.07, 7.84], [-2.14, 5.94, 7.98], [-0.83, 2.96, 7.98], [2.16, 8.8, 9.85], [-5.13, 5.81, 9.85], [-0.01, 9.61, 10.29], [2.99, 6.62, 10.28], [-2.15, 4.5, 10.69], [-0.83, 1.51, 10.69], [2.16, 7.42, 12.33], [0.82, 10.4, 12.33], [0.0, 8.24, 12.77], [-2.98, 5.25, 12.77], [-2.16, 3.09, 13.22], [5.13, 6.07, 13.22], [2.16, 6.04, 14.84], [0.82, 9.03, 14.84], [0.0, 6.86, 15.29], [-2.98, 3.88, 15.29], [3.79, 7.69, 15.74], [-0.82, 4.7, 15.74], [-3.79, 4.67, 17.35], [0.82, 7.66, 17.35], [-0.0, 11.46, 17.8], [2.98, 8.48, 17.8], [3.79, 6.31, 18.25], [-0.82, 3.33, 18.25], [2.16, 9.27, 19.86], [0.82, 6.28, 19.86], [0.0, 10.09, 20.31], [2.98, 7.11, 20.31], [-2.16, 4.94, 20.76], [-0.82, 1.95, 20.76], [2.16, 7.9, 22.38], [0.82, 10.88, 22.38], [0.0, 8.72, 22.83], [-2.98, 5.73, 22.83], [-2.16, 3.57, 23.27], [5.13, 6.55, 23.27], [2.17, 6.52, 24.88], [0.81, 9.51, 24.9], [0.02, 7.37, 25.31], [-3.0, 4.38, 25.32], [-2.15, 2.2, 25.77], [-0.83, 5.17, 25.68], [-3.81, 5.05, 27.57], [0.88, 8.0, 27.51], [-0.03, 5.93, 27.65], [3.01, 8.9, 27.78], [3.74, 6.72, 28.28], [-0.83, 3.86, 28.24], [1.07, 9.46, 40.59], [2.27, 7.08, 40.53], [2.26, 7.08, 38.13], [1.07, 9.46, 38.28], [1.07, 9.47, 35.68], [2.26, 7.08, 35.68], [2.25, 7.08, 33.16], [1.1, 9.52, 33.15], [1.32, 9.53, 30.38], [1.79, 7.25, 30.94], [-1.31, 2.3, 40.59], [5.84, 5.88, 40.53], [5.84, 5.88, 38.13], [-1.31, 2.3, 38.28], [-1.31, 2.3, 35.68], [5.83, 5.88, 35.68], [-0.12, 11.8, 33.17], [-1.3, 2.28, 33.11], [-1.11, 2.19, 30.57], [0.06, 0.09, 30.87], [-0.12, 5.88, 40.59], [1.08, 3.49, 40.53], [1.07, 3.49, 38.13], [-0.12, 5.88, 38.28], [-0.12, 5.88, 35.68], [1.07, 3.49, 35.68], [1.07, 3.51, 33.21], [-0.14, 5.88, 33.15], [-0.23, 6.07, 30.53], [1.23, 3.37, 30.93], [3.45, 4.69, 40.59], [-1.3, 8.27, 40.53], [-1.31, 8.27, 38.13], [3.45, 4.69, 38.28], [3.45, 4.69, 35.68], [-1.31, 8.27, 35.68], [-1.28, 8.31, 33.22], [3.45, 4.66, 33.08], [3.36, 4.46, 30.45], [-1.5, 8.13, 30.98], [-3.69, 7.08, 40.59], [-2.5, 4.69, 40.53], [-2.5, 4.69, 38.13], [-3.69, 7.08, 38.28], [-3.69, 7.08, 35.68], [-2.5, 4.69, 35.68], [-2.49, 4.69, 33.21], [-3.7, 7.07, 33.22], [-3.72, 7.08, 30.52], [-2.67, 4.83, 30.96]], "relaxed_positions_A": [[2.11, 4.21, 7.41], [0.87, 1.22, 7.41], [0.06, 5.09, 7.84], [-3.03, 8.07, 7.84], [3.81, 5.94, 7.98], [-0.83, 8.93, 7.98], [2.16, 2.83, 9.85], [0.82, 5.81, 9.85], [-0.01, 3.64, 10.29], [-2.96, 6.62, 10.28], [3.81, 4.5, 10.69], [-0.83, 7.48, 10.69], [-3.79, 7.42, 12.33], [0.82, 4.43, 12.33], [0.0, 2.27, 12.77], [2.98, 5.25, 12.77], [-2.16, 9.06, 13.22], [-0.82, 6.07, 13.22], [-3.79, 6.04, 14.84], [0.82, 3.06, 14.84], [0.0, 0.89, 15.29], [2.98, 3.88, 15.29], [-2.16, 7.69, 15.74], [-0.82, 10.67, 15.74], [2.16, 4.67, 17.35], [0.82, 1.68, 17.35], [0.0, 5.49, 17.8], [-2.98, 8.48, 17.8], [-2.16, 6.31, 18.25], [-0.82, 9.3, 18.25], [2.16, 3.3, 19.86], [-5.13, 6.28, 19.86], [0.0, 4.12, 20.31], [-2.98, 7.11, 20.31], [3.79, 4.94, 20.76], [-0.82, 7.93, 20.76], [-3.79, 7.9, 22.38], [0.82, 4.91, 22.38], [0.0, 2.75, 22.83], [2.98, 5.73, 22.83], [-2.16, 9.54, 23.27], [-0.82, 6.55, 23.27], [-3.8, 6.52, 24.9], [0.83, 3.53, 24.88], [0.02, 1.39, 25.37], [2.97, 4.38, 25.34], [-2.13, 8.17, 25.71], [5.13, 5.19, 25.8], [2.1, 4.96, 27.55], [0.85, 2.05, 27.6], [-0.05, 11.85, 27.88], [-2.91, 8.85, 27.75], [-2.08, 6.75, 28.13], [-0.82, 9.68, 28.21], [-3.84, 4.21, 7.41], [0.87, 7.19, 7.41], [0.06, 11.06, 7.84], [2.92, 8.07, 7.84], [-2.14, 5.94, 7.98], [-0.83, 2.96, 7.98], [2.16, 8.8, 9.85], [-5.13, 5.81, 9.85], [-0.01, 9.61, 10.29], [2.99, 6.62, 10.28], [-2.15, 4.5, 10.69], [-0.83, 1.51, 10.69], [2.16, 7.42, 12.33], [0.82, 10.4, 12.33], [0.0, 8.24, 12.77], [-2.98, 5.25, 12.77], [-2.16, 3.09, 13.22], [5.13, 6.07, 13.22], [2.16, 6.04, 14.84], [0.82, 9.03, 14.84], [0.0, 6.86, 15.29], [-2.98, 3.88, 15.29], [3.79, 7.69, 15.74], [-0.82, 4.7, 15.74], [-3.79, 4.67, 17.35], [0.82, 7.66, 17.35], [0.0, 11.46, 17.8], [2.98, 8.48, 17.8], [3.79, 6.31, 18.25], [-0.82, 3.33, 18.25], [2.16, 9.27, 19.86], [0.82, 6.28, 19.86], [0.0, 10.09, 20.31], [2.98, 7.11, 20.31], [-2.16, 4.94, 20.76], [-0.82, 1.95, 20.76], [2.16, 7.9, 22.38], [0.82, 10.88, 22.38], [0.0, 8.72, 22.83], [-2.98, 5.73, 22.83], [-2.16, 3.57, 23.27], [5.13, 6.55, 23.27], [2.17, 6.52, 24.88], [0.81, 9.5, 24.91], [0.03, 7.35, 25.31], [-3.01, 4.37, 25.34], [-2.15, 2.2, 25.76], [-0.85, 5.18, 25.68], [-3.81, 4.99, 27.6], [0.89, 7.94, 27.52], [-0.04, 5.85, 27.69], [3.02, 8.84, 27.8], [3.77, 6.69, 28.26], [-0.85, 3.8, 28.22], [1.07, 9.4, 40.69], [2.26, 7.02, 40.62], [2.26, 7.02, 38.22], [1.07, 9.4, 38.37], [1.06, 9.41, 35.77], [2.26, 7.02, 35.77], [2.26, 7.01, 33.22], [1.1, 9.43, 33.2], [1.24, 9.45, 30.41], [1.9, 7.1, 30.99], [-1.31, 2.24, 40.69], [5.83, 5.82, 40.62], [5.83, 5.82, 38.22], [-1.31, 2.24, 38.37], [-1.32, 2.24, 35.77], [5.83, 5.82, 35.77], [-0.13, 11.74, 33.23], [-1.31, 2.23, 33.12], [-1.2, 2.18, 30.6], [0.08, -0.05, 30.97], [-0.12, 5.82, 40.69], [1.07, 3.43, 40.62], [1.07, 3.43, 38.22], [-0.12, 5.82, 38.37], [-0.13, 5.82, 35.77], [1.06, 3.43, 35.77], [1.07, 3.44, 33.26], [-0.12, 5.82, 33.18], [-0.2, 5.98, 30.55], [1.21, 3.31, 30.98], [3.45, 4.63, 40.69], [-1.31, 8.21, 40.62], [-1.31, 8.21, 38.22], [3.45, 4.63, 38.37], [3.45, 4.63, 35.77], [-1.32, 8.21, 35.77], [-1.3, 8.24, 33.26], [3.44, 4.59, 33.09], [3.39, 4.49, 30.47], [-1.35, 8.08, 31.02], [-3.69, 7.02, 40.69], [-2.5, 4.63, 40.62], [-2.5, 4.63, 38.22], [-3.7, 7.02, 38.37], [-3.7, 7.02, 35.77], [-2.51, 4.63, 35.77], [-2.5, 4.63, 33.25], [-3.71, 7.02, 33.24], [-3.75, 7.02, 30.53], [-2.68, 4.73, 31.01]], "largest_force_eV_per_A": 0.151}, "notes_on_the_results": {"warnings": ["Alone, the slab of FeAs₂ has states deep in its gap, as a face that isn't fully reconstructed does. Its bare levels, the dipole and the work may therefore be far from a real surface's, and so may the line-up where the crystals hardly bond.", "Relaxation hadn't settled in the joined cell (0.15 eV/Å)."]}, "run_times": ["structure search with the learned potential PET-MAD and D3 (158 atoms): 336 s on 16 vCPUs (AMD EPYC).", "r²SCAN+rVV10 potentials and edges of a bulk crystal in our DFT code (6 atoms): 11 s on 16 vCPUs (AMD EPYC).", "HSE06 band edges of a bulk crystal in our DFT code (6 atoms): 8 s on 16 vCPUs (AMD EPYC).", "r²SCAN+rVV10 relaxation of a slab in our DFT code, 4 runs (50 to 158 atoms): 1,216 to 5,367 s each on 16 vCPUs (Intel Xeon).", "r²SCAN+rVV10 single point of a slab in our DFT code (158 atoms): 1,645 s on 60 vCPUs (AMD EPYC).", "r²SCAN+rVV10 relaxation of a slab in our DFT code (108 atoms): 354 s on 16 vCPUs (Intel Xeon).", "r²SCAN+rVV10 single point of a slab in our DFT code (108 atoms): 324 s on 16 vCPUs (Intel Xeon).", "r²SCAN+rVV10 single point of a slab in our DFT code (50 atoms): 223 s on 16 vCPUs (Intel Xeon)."]}